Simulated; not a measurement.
{"material": "Fm-3m LuN(100) on Fm-3m MnSe(100)", "family": "junctions of semiconductors and insulators", "design": {"substrate": "MnSe", "film": "LuN", "fit": 1}, "method": "One abrupt interface between two stoichiometric slabs in vacuum, at 0 K, with the film strained to the substrate. Indices are on the axes of each space group's standard setting. Each crystal was relaxed beforehand in r²SCAN+rVV10 in VASP. The learned potential PET-MAD ranked its faces and endings, and with D3 chose the arrangement, and but for magnetic metals and some other magnets set the film's thinning and inner displacements and each slab's far face, which DFT holds as they are. r²SCAN+rVV10 in our DFT code (PAW, 480 eV, dipole correction) relaxed up to 6 Å on each side of the interface, and the same atoms of each slab alone, for up to three pairs of endings. The values are those of the pair with the highest work of separation less the cost of its two cuts, which is the potential's less what the bare slabs gain in DFT. Band edges are those of the unstrained bulk crystals in HSE06, plus any spin–orbit shift from r²SCAN in VASP, lined up by the atoms' potentials in each slab's middle, and followed to the interface along any field there.", "check_against_measurements": {"summary": "The valence offsets were compared with published measurements on 103 pairs, whatever face was measured, and the conduction offsets on 40, many of them derived from measured gaps. They were 0.91 and 0.93 eV off (root mean square). Half of the valence offsets were within 0.38 eV, but 19 missed by over 1 eV, and the worst by 3.9 eV. Sorted afterwards, those with a face that is said to be made neutral by a partly filled plane, or with a warning of a field, did no better than predicting no change, and those with a gap of over 6 eV were about 1.2 eV off. The work and the dipole are unchecked. About a fifth of the library was added after this comparison: most of its magnets, ordered alloys and semimetals, every crystal of over 24 atoms, and those with Pr, Nd or a noble gas.", "properties": {"valence offset": {"bar": "missed, with a mean error in a change of 0.92 eV, against a bar of 0.35 and 1.76 for predicting no change", "least_change_taken_as_resolved": "0.95 eV"}, "conduction offset": {"bar": "missed, with a mean error in a change of 0.70 eV, against a bar of 0.35 and 1.42 for predicting no change", "least_change_taken_as_resolved": "0.95 eV"}}}, "known_limit": "Where our DFT code holds a lanthanide's 4f shell in the core, it uses pslibrary's PAW files with an added f projector. That projector was set by agreement with VASP, so a repeat in VASP isn't wholly independent. Our DFT code often warns that a k-mesh, which is shifted off Γ, lacks the crystal's symmetry. For 107 bulk crystals with that warning, the HSE06 gaps were within 0.1 eV of VASP's. Its effect on the slabs is untested.", "warnings": ["HSE06 can miss a magnet's gap by over 1 eV. It makes those of iron(III)'s and chromium(III)'s oxides too wide, and those of manganese(II)'s compounds too narrow.", "The 4f electrons of Lu are held in the core, as for a trivalent atom, by pslibrary's PAW files with an added f projector that was set by agreement with VASP.", "Nothing tests how far the two crystals would react in time, or whether this interface could be grown. Other faces, endings or oxygen contents can give very different values."], "substrate": {"formula": "MnSe", "space_group": "Fm-3m", "lattice_lengths_A": [5.398, 5.398, 5.398], "face": "(100)", "cells_in_the_ending": 1, "outer_planes_before_relaxing": "Mn₂Se₂, Mn₂Se₂ at 2.7 Å", "on_the_relaxed_bare_face": "each element's outermost atom lies at a depth of 0.0 Å for Se and 0.3 Å for Mn", "space_group_note": "The group is that without the spins. The cell was relaxed in a magnetic order of lower symmetry.", "hse06_gap_eV": 2.2, "r2scan_rvv10_gap_without_spin_orbit_coupling_eV": 1.45, "spin_orbit_coupling_included": true, "bare_ionisation_energy_eV": 4.96, "bare_electron_affinity_eV": 2.76}, "film": {"formula": "LuN", "space_group": "Fm-3m", "lattice_lengths_A": [4.716, 4.716, 4.716], "face": "(100)", "cells_in_the_ending": 1, "outer_planes_before_relaxing": "LuN, LuN at 2.4 Å", "on_the_relaxed_bare_face": "each element's outermost atom lies at a depth of 0.0 Å for Lu and 0.0 Å for N", "note": "The lattice lengths are the unstrained crystal's, and the bare levels the strained film's.", "hse06_gap_eV": 1.06, "r2scan_rvv10_gap_without_spin_orbit_coupling_eV": 0.58, "spin_orbit_coupling_included": true, "bare_ionisation_energy_eV": 4.25, "bare_electron_affinity_eV": 3.19}, "fit": "5 cells of LuN(100) on 2 of MnSe(100), with [031] along [01-1], in 58.3 Å² and 172 atoms; the film is strained by +2.5% and +2.3% in the plane and −0.6% along its normal", "values": {"valence_offset_eV": -0.22, "conduction_offset_eV": -1.35, "work_of_separation_J_per_m2": 0.82, "shortest_distance_across_A": 2.02, "interface_dipole_eV": -0.92, "alignment": "staggered (type II), with the lower conduction edge in LuN and the higher valence edge in MnSe"}, "standard_errors": {}, "definitions": {"valence_offset_eV": "The film's valence edge less the substrate's.", "conduction_offset_eV": "The film's conduction edge less the substrate's.", "work_of_separation_J_per_m2": "The energy to part the interface into two relaxed slabs, with the film still strained.", "shortest_distance_across_A": "The shortest distance between an atom of the substrate and one of the film.", "interface_dipole_eV": "How far joining raises the film's levels against the substrate's, from where a common vacuum level puts them."}, "search": ["the learned potential PET-MAD, with D3's dispersion, relaxed 32 placings, and has a work of separation of 0.87 J/m² for this one", "MnSe ends, before relaxing and in one cell of its face, in Mn₂Se₂, Mn₂Se₂ at 2.7 Å", "LuN ends, before relaxing and in one cell of its face, in LuN, LuN at 2.4 Å", "the potential has no spin, and was given Mg in place of Mn"], "other_endings": [], "bonding": "shortest distance across 2.02 Å (N–Mn, the film's atom first); contacts within 1.17 times their covalent radii and 0.7 Å of both atoms' shortest: N–Mn 1.7 per nm² at 2.02 Å, Lu–Se 6.9 per nm² at 3.16–3.18 Å, Lu–Mn 8.6 per nm² at 3.41–3.71 Å", "magnetism": ["bulk MnSe is antiferromagnetic, with 4.4 µB on Mn, which came lowest from 3 collinear starts in VASP's r²SCAN before it was relaxed, by 59 meV for each magnetic atom; longer and non-collinear orders weren't tried, and the real crystal's may differ", "in our DFT code's spheres, which differ from VASP's, its magnetic atoms nearest the interface have 3.8 µB on Mn, against 4.3 µB on Mn at the bare face; inside the slab they have 4.3 to 4.4 µB on Mn", "MnSe's cells are counted as magnetic ones, and its slab's moments needn't cancel", "MnSe's spin–orbit shifts are for one arbitrary direction of its spins", "with spins started as in the bulk, the joined cell has 0.0 µB, and its parts 0.0"], "moments_of_the_structures_atoms_bohr_magnetons": [4.36, 0.02, -4.36, -0.02, 4.38, -0.01, -4.38, 0.01, 4.36, 0.0, -4.36, -0.0, 4.35, -0.0, -4.35, 0.0, 4.35, -0.0, -4.35, -0.0, 4.35, -0.0, -4.35, -0.0, 4.36, 0.0, -4.34, 0.0, 4.35, 0.01, -4.35, 0.01, 4.27, -0.01, -4.27, 0.01, 4.36, 0.02, -4.36, -0.02, 4.38, -0.01, -4.38, 0.01, 4.36, 0.0, -4.36, -0.0, 4.35, -0.0, -4.35, 0.0, 4.35, -0.0, -4.35, -0.0, 4.35, 0.0, -4.35, -0.0, 4.35, 0.0, -4.35, 0.0, 4.35, 0.01, -4.34, -0.01, 4.24, -0.02, -3.83, 0.02, 0.0, -0.0, 0.0, -0.0, 0.0, -0.0, -0.0, -0.0, -0.0, -0.0, 0.0, -0.0, 0.0, 0.0, 0.0, -0.0, 0.0, 0.0, 0.0, 0.0, 0.0, -0.0, 0.0, -0.0, 0.0, -0.0, -0.0, -0.0, -0.0, -0.0, -0.0, -0.0, -0.0, -0.0, -0.0, -0.0, 0.0, -0.0, -0.0, 0.0, 0.0, -0.0, 0.0, -0.0, 0.0, -0.0, -0.0, -0.0, 0.0, -0.0, 0.0, -0.0, 0.0, -0.0, 0.0, 0.0, -0.0, -0.0, 0.0, -0.05, 0.0, -0.0, 0.0, -0.0, 0.0, -0.0, -0.0, -0.0, -0.0, -0.0, -0.0, -0.0, -0.0, -0.0, -0.0, -0.0, -0.0, -0.0, -0.0, -0.0, 0.0, -0.0, 0.0, -0.0, 0.0, -0.0, 0.0, -0.0, -0.0, -0.0, -0.0, -0.0, -0.0, -0.0, -0.0, -0.0, -0.0, -0.0, -0.0, -0.01], "structure": {"cell_A": [[0.0, 7.63, 0.0], [-7.639, 0.0, 0.0], [0.0, 0.0, 60.48]], "symbols": "Mn Se Mn Se Mn Se Mn Se Mn Se Mn Se Mn Se Mn Se Mn Se Mn Se Mn Se Mn Se Mn Se Mn Se Mn Se Mn Se Mn Se Mn Se Mn Se Mn Se Mn Se Mn Se Mn Se Mn Se Mn Se Mn Se Mn Se Mn Se Mn Se Mn Se Mn Se Mn Se Mn Se Mn Se Mn Se Mn Se Lu N Lu N Lu N Lu N Lu N Lu N Lu N Lu N Lu N Lu N Lu N Lu N Lu N Lu N Lu N Lu N Lu N Lu N Lu N Lu N Lu N Lu N Lu N Lu N Lu N Lu N Lu N Lu N Lu N Lu N Lu N Lu N Lu N Lu N Lu N Lu N Lu N Lu N Lu N Lu N Lu N Lu N Lu N Lu N Lu N Lu N Lu N Lu N Lu N Lu N", "substrate_atoms": 72, "positions_from_the_learned_potential_A": [[-3.82, 7.61, 7.51], [-1.91, 1.88, 7.29], [-3.82, 3.79, 7.51], [-1.91, 5.69, 7.29], [-1.91, 1.88, 10.04], [-3.82, 3.79, 10.15], [-1.91, 5.7, 10.04], [-3.82, 7.6, 10.15], [-3.82, 3.79, 12.85], [-1.91, 5.7, 12.85], [-3.82, 7.6, 12.85], [-1.91, 1.88, 12.85], [-1.91, 5.7, 15.55], [-3.82, 7.61, 15.55], [-1.91, 1.88, 15.55], [-3.82, 3.79, 15.55], [-3.82, 7.61, 18.25], [-1.91, 1.89, 18.25], [-3.82, 3.8, 18.25], [-1.91, 5.7, 18.25], [-1.91, 1.89, 20.95], [-3.82, 3.8, 20.95], [-1.91, 5.71, 20.95], [-3.82, 7.62, 20.95], [-3.82, 3.81, 23.65], [-1.91, 5.71, 23.65], [-3.82, 7.62, 23.65], [-1.91, 1.9, 23.65], [-1.97, 5.69, 26.39], [-3.82, 7.62, 26.36], [-1.93, 1.96, 26.39], [-3.82, 3.81, 26.43], [-3.82, 7.63, 28.94], [-1.81, 1.99, 29.27], [-0.01, 3.81, 28.94], [-2.01, 5.82, 29.27], [-0.0, 7.61, 7.51], [-5.73, 1.88, 7.29], [-0.0, 3.79, 7.51], [-5.73, 5.69, 7.29], [-5.73, 1.88, 10.04], [-0.0, 3.79, 10.15], [-5.73, 5.7, 10.04], [-0.0, 7.6, 10.15], [-7.64, 3.79, 12.85], [-5.73, 5.7, 12.85], [-7.64, 7.6, 12.85], [-5.73, 1.88, 12.85], [-5.73, 5.7, 15.55], [-7.64, 7.61, 15.55], [-5.73, 1.88, 15.55], [-7.64, 3.79, 15.55], [-7.64, 7.61, 18.25], [-5.73, 1.89, 18.25], [-7.64, 3.8, 18.25], [-5.73, 5.7, 18.25], [-5.73, 1.89, 20.95], [-7.64, 3.8, 20.95], [-5.73, 5.71, 20.95], [-7.64, 7.62, 20.95], [-7.64, 3.81, 23.65], [-5.73, 5.71, 23.65], [-7.64, 7.62, 23.65], [-5.73, 1.9, 23.65], [-5.7, 5.66, 26.39], [-0.0, 7.62, 26.37], [-5.67, 1.93, 26.39], [-0.0, 3.81, 26.37], [-0.0, 7.62, 28.9], [-5.64, 1.79, 29.27], [-3.83, 3.81, 29.85], [-5.84, 5.62, 29.27], [-5.37, 6.86, 53.19], [-3.07, 6.1, 53.19], [-0.02, 7.62, 50.91], [-5.37, 6.86, 50.93], [-5.37, 6.86, 48.58], [-6.13, 4.57, 48.58], [-0.02, 7.62, 46.24], [-5.37, 6.86, 46.24], [-5.37, 6.86, 43.9], [-0.02, 7.62, 43.9], [-0.02, 7.62, 41.55], [-5.37, 6.86, 41.55], [-5.37, 6.86, 39.21], [-0.02, 7.62, 39.21], [-0.02, 7.62, 36.87], [-5.37, 6.86, 36.87], [-5.35, 6.84, 34.54], [-0.02, 7.62, 34.54], [-0.02, 7.61, 32.33], [-5.36, 6.92, 32.32], [-2.31, 0.75, 53.19], [-0.02, 7.62, 53.19], [-4.6, 1.51, 50.91], [-2.31, 0.76, 50.93], [-2.31, 0.75, 48.58], [-3.08, 6.1, 48.58], [-4.6, 1.52, 46.24], [-2.31, 0.75, 46.24], [-2.31, 0.75, 43.9], [-4.6, 1.52, 43.9], [-4.6, 1.52, 41.55], [-2.31, 0.75, 41.55], [-2.31, 0.75, 39.21], [-4.6, 1.52, 39.21], [-4.6, 1.52, 36.87], [-2.31, 0.75, 36.87], [-2.33, 0.76, 34.54], [-4.6, 1.54, 34.51], [-4.66, 1.47, 32.21], [-2.32, 0.7, 32.32], [-3.84, 3.8, 53.19], [-1.55, 3.04, 53.19], [-6.13, 4.57, 50.91], [-3.84, 3.81, 50.93], [-3.84, 3.81, 48.58], [-4.6, 1.52, 48.58], [-6.13, 4.57, 46.24], [-3.84, 3.81, 46.24], [-3.84, 3.81, 43.9], [-6.13, 4.57, 43.9], [-6.13, 4.57, 41.55], [-3.84, 3.81, 41.55], [-3.84, 3.81, 39.21], [-6.13, 4.57, 39.21], [-6.13, 4.57, 36.87], [-3.84, 3.81, 36.87], [-3.84, 3.8, 34.5], [-6.1, 4.57, 34.51], [-6.17, 4.63, 32.21], [-3.84, 3.81, 32.04], [-0.78, 5.33, 53.19], [-6.13, 4.57, 53.19], [-3.08, 6.09, 50.91], [-0.78, 5.34, 50.93], [-0.78, 5.33, 48.58], [-1.55, 3.04, 48.58], [-3.08, 6.1, 46.24], [-0.78, 5.33, 46.24], [-0.78, 5.33, 43.9], [-3.08, 6.1, 43.9], [-3.08, 6.1, 41.55], [-0.78, 5.33, 41.55], [-0.78, 5.33, 39.21], [-3.08, 6.1, 39.21], [-3.08, 6.1, 36.87], [-0.78, 5.33, 36.87], [-0.79, 5.31, 34.54], [-3.07, 6.07, 34.51], [-3.01, 6.14, 32.21], [-0.73, 5.33, 32.32], [-6.89, 2.28, 53.19], [-4.6, 1.52, 53.19], [-1.55, 3.04, 50.91], [-6.89, 2.28, 50.93], [-6.89, 2.28, 48.58], [-0.02, 7.62, 48.58], [-1.55, 3.04, 46.24], [-6.89, 2.28, 46.24], [-6.89, 2.28, 43.9], [-1.55, 3.04, 43.9], [-1.55, 3.04, 41.55], [-6.89, 2.28, 41.55], [-6.89, 2.28, 39.21], [-1.55, 3.04, 39.21], [-1.55, 3.04, 36.87], [-6.89, 2.28, 36.87], [-6.89, 2.29, 34.54], [-1.57, 3.04, 34.51], [-1.5, 2.98, 32.21], [-6.95, 2.3, 32.32]], "relaxed_positions_A": [[-3.82, 7.61, 7.51], [-1.91, 1.88, 7.29], [-3.82, 3.79, 7.51], [-1.91, 5.69, 7.29], [-1.91, 1.88, 10.04], [-3.82, 3.79, 10.15], [-1.91, 5.7, 10.04], [-3.82, 7.6, 10.15], [-3.82, 3.79, 12.85], [-1.91, 5.7, 12.85], [-3.82, 7.6, 12.85], [-1.91, 1.88, 12.85], [-1.91, 5.7, 15.55], [-3.82, 7.61, 15.55], [-1.91, 1.88, 15.55], [-3.82, 3.79, 15.55], [-3.82, 7.61, 18.25], [-1.91, 1.89, 18.25], [-3.82, 3.8, 18.25], [-1.91, 5.7, 18.25], [-1.91, 1.89, 20.95], [-3.82, 3.8, 20.95], [-1.91, 5.71, 20.95], [-3.82, 7.62, 20.95], [-3.82, 3.81, 23.65], [-1.91, 5.71, 23.65], [-3.82, 7.62, 23.65], [-1.91, 1.9, 23.65], [-1.96, 5.66, 26.43], [-3.82, 7.61, 26.33], [-1.95, 1.94, 26.44], [-3.82, 3.79, 26.34], [-3.8, 7.67, 28.89], [-1.78, 2.0, 29.2], [-0.03, 3.86, 28.9], [-2.03, 5.83, 29.19], [-0.0, 7.61, 7.51], [-5.73, 1.88, 7.29], [-0.0, 3.79, 7.51], [-5.73, 5.69, 7.29], [-5.73, 1.88, 10.04], [-0.0, 3.79, 10.15], [-5.73, 5.7, 10.04], [-0.0, 7.6, 10.15], [-7.64, 3.79, 12.85], [-5.73, 5.7, 12.85], [-7.64, 7.6, 12.85], [-5.73, 1.88, 12.85], [-5.73, 5.7, 15.55], [-7.64, 7.61, 15.55], [-5.73, 1.88, 15.55], [-7.64, 3.79, 15.55], [-7.64, 7.61, 18.25], [-5.73, 1.89, 18.25], [-7.64, 3.8, 18.25], [-5.73, 5.7, 18.25], [-5.73, 1.89, 20.95], [-7.64, 3.8, 20.95], [-5.73, 5.71, 20.95], [-7.64, 7.62, 20.95], [-7.64, 3.81, 23.65], [-5.73, 5.71, 23.65], [-7.64, 7.62, 23.65], [-5.73, 1.9, 23.65], [-5.71, 5.63, 26.44], [0.0, 7.61, 26.35], [-5.66, 1.91, 26.46], [-0.0, 3.79, 26.33], [0.0, 7.65, 28.86], [-5.63, 1.8, 29.21], [-3.84, 3.82, 29.99], [-5.84, 5.63, 29.2], [-5.37, 6.86, 53.16], [-3.07, 6.1, 53.16], [-0.02, 7.62, 50.88], [-5.36, 6.86, 50.9], [-5.37, 6.86, 48.55], [-6.13, 4.57, 48.55], [-0.02, 7.62, 46.21], [-5.37, 6.86, 46.21], [-5.37, 6.86, 43.87], [-0.02, 7.62, 43.87], [-0.02, 7.62, 41.52], [-5.37, 6.86, 41.52], [-5.37, 6.86, 39.18], [-0.02, 7.62, 39.18], [-0.02, 7.62, 36.83], [-5.37, 6.86, 36.83], [-5.36, 6.84, 34.51], [-0.02, 7.62, 34.5], [-0.02, 7.62, 32.27], [-5.35, 6.91, 32.3], [-2.31, 0.75, 53.16], [-0.02, 7.62, 53.16], [-4.6, 1.51, 50.88], [-2.31, 0.76, 50.9], [-2.31, 0.75, 48.55], [-3.07, 6.09, 48.55], [-4.6, 1.52, 46.21], [-2.31, 0.75, 46.21], [-2.31, 0.75, 43.87], [-4.6, 1.52, 43.87], [-4.6, 1.52, 41.52], [-2.31, 0.75, 41.52], [-2.31, 0.75, 39.18], [-4.6, 1.52, 39.18], [-4.6, 1.52, 36.83], [-2.31, 0.75, 36.83], [-2.32, 0.77, 34.51], [-4.6, 1.55, 34.49], [-4.65, 1.45, 32.19], [-2.33, 0.7, 32.3], [-3.84, 3.8, 53.16], [-1.55, 3.04, 53.16], [-6.13, 4.56, 50.88], [-3.84, 3.81, 50.9], [-3.84, 3.8, 48.55], [-4.6, 1.52, 48.55], [-6.13, 4.57, 46.21], [-3.84, 3.8, 46.21], [-3.84, 3.8, 43.87], [-6.13, 4.57, 43.87], [-6.13, 4.57, 41.52], [-3.84, 3.8, 41.52], [-3.84, 3.8, 39.18], [-6.13, 4.57, 39.18], [-6.13, 4.57, 36.83], [-3.84, 3.8, 36.83], [-3.84, 3.8, 34.49], [-6.1, 4.57, 34.49], [-6.2, 4.62, 32.19], [-3.83, 3.81, 32.01], [-0.78, 5.33, 53.16], [-6.13, 4.57, 53.16], [-3.07, 6.09, 50.88], [-0.78, 5.33, 50.9], [-0.78, 5.33, 48.55], [-1.55, 3.04, 48.55], [-3.07, 6.09, 46.21], [-0.78, 5.33, 46.21], [-0.78, 5.33, 43.87], [-3.07, 6.09, 43.87], [-3.07, 6.09, 41.52], [-0.78, 5.33, 41.52], [-0.78, 5.33, 39.18], [-3.07, 6.09, 39.18], [-3.07, 6.09, 36.83], [-0.78, 5.33, 36.83], [-0.8, 5.32, 34.51], [-3.07, 6.06, 34.49], [-3.03, 6.16, 32.19], [-0.73, 5.32, 32.3], [-6.89, 2.28, 53.16], [-4.6, 1.52, 53.16], [-1.55, 3.04, 50.88], [-6.89, 2.28, 50.9], [-6.89, 2.28, 48.55], [-0.02, 7.62, 48.55], [-1.55, 3.04, 46.21], [-6.89, 2.28, 46.21], [-6.89, 2.28, 43.87], [-1.55, 3.04, 43.87], [-1.55, 3.04, 41.52], [-6.89, 2.28, 41.52], [-6.89, 2.28, 39.18], [-1.55, 3.04, 39.18], [-1.55, 3.04, 36.83], [-6.89, 2.28, 36.83], [-6.87, 2.29, 34.51], [-1.58, 3.04, 34.49], [-1.48, 2.99, 32.19], [-6.94, 2.3, 32.3]], "largest_force_eV_per_A": 0.055}, "run_times": ["structure search with the learned potential PET-MAD and D3 (172 atoms): 208 s on 16 vCPUs (AMD EPYC).", "r²SCAN+rVV10 potentials and edges of a bulk crystal in our DFT code (4 atoms): 10 s on 16 vCPUs (AMD EPYC).", "HSE06 band edges of a bulk crystal in our DFT code (4 atoms): 18 s on 16 vCPUs (AMD EPYC).", "r²SCAN+rVV10 potentials and edges of a bulk crystal in our DFT code (2 atoms): 7 s on 16 vCPUs (AMD EPYC).", "HSE06 band edges of a bulk crystal in our DFT code (2 atoms): 9 s on 16 vCPUs (AMD EPYC).", "r²SCAN+rVV10 relaxation of a slab in our DFT code, 3 runs (100 to 172 atoms): 189 to 19,142 s each on 16 vCPUs (Intel Xeon).", "r²SCAN+rVV10 single point of a slab in our DFT code (172 atoms): 2,923 s on 60 vCPUs (Intel Xeon).", "r²SCAN+rVV10 relaxation of a slab in our DFT code (72 atoms): 148 s on 16 vCPUs (Intel Xeon).", "r²SCAN+rVV10 single point of a slab in our DFT code (72 atoms): 388 s on 16 vCPUs (Intel Xeon).", "r²SCAN+rVV10 single point of a slab in our DFT code (100 atoms): 335 s on 16 vCPUs (Intel Xeon)."]}